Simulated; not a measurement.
{"property": "segregation of a dopant, solute or vacancy to a planar fault", "host": "GaN", "host_structure": "wurtzite", "fault": "extrinsic stacking fault on (0 0 0 1)", "guest": "Bi on a site of N, neutral", "series": ["Guests on sites of N at the extrinsic stacking fault on (0 0 0 1) in wurtzite GaN"], "definition": "A segregation energy is that of the cell with the guest at a site, less that with it at the reference, 13.9 Å from the fault's middle. A negative one means that the fault binds the guest. The record is for this charge alone, which needn't be the stable one.", "method": "r²SCAN, with plane waves and PAW, in a fixed periodic cell of 264 sites, in which the faults lie 29 Å apart and the guest 11.0 Å from its images. The learned potential PET-MAD, which knows no charge, relaxed 24 starts, with the guest or its neighbours pushed off each site. r²SCAN relaxed every atom, from each ideal site, shaken and without symmetry. The plane waves faded out smoothly about a cutoff of 510 eV, with Gaussian smearing of 0.01 eV, and energies are taken to zero width. The k-mesh was 2×2×1, shifted off Γ. The DFT code's search for lower electronic states ran on each final structure, and included magnetic ones. HSE06 and PBEsol repeated the main sites as single points on r²SCAN's structures, at 480 and 480 eV. The structures were scaled by 1.000 for PBEsol, which brings the pure host to that functional's own volume. There is no spin–orbit coupling, and no vibration or temperature. Neighbours are listed out to 2.37 Å, or to 1.22 times the nearest one's distance if that is more.", "known_errors": "No segregation energy has been checked against a measurement. Wider or longer cells moved ten guests' energies by 0.003 eV (3%) on average, and at most by 0.019. A search with about three times the starts, and harder shakes, changed one of 32 cases drawn at random by over 0.01 eV: an interstitial H, by 0.08. None of those guests had a lone pair.", "segregation_energy_on_the_site_nearest_the_fault's_middle_eV": {"r2SCAN": -0.088, "HSE06": -0.113, "PBEsol": -0.06}, "agreement": "The methods agree on the sign. They span 0.053, or 61% of their mean size.", "lowest_site_near_the_fault": {"height_ang": -1.62, "segregation_energy_eV": {"r2SCAN": -0.13, "HSE06": -0.159, "PBEsol": -0.101}}, "sites": [{"height_ang": 0.98, "segregation_energy_eV": {"r2SCAN": -0.088, "HSE06": -0.113, "PBEsol": -0.06}, "r2SCAN": {"without_the_guest": {"stacking": "cubic", "neighbours_ang": "3 Ga at 1.947, 1 Ga at 1.953", "bader_charge_e": -1.66}, "neighbours_ang": "3 Ga at 2.403, 1 Ga at 2.413", "move_off_the_site_ang": 0.02, "bader_charge_e": -0.72, "gap_on_a_mesh_that_misses_the_band_edges_eV": 1.96}}, {"height_ang": -1.62, "segregation_energy_eV": {"r2SCAN": -0.13, "HSE06": -0.159, "PBEsol": -0.101}, "r2SCAN": {"without_the_guest": {"stacking": "cubic", "neighbours_ang": "3 Ga at 1.947, 1 Ga at 1.954", "bader_charge_e": -1.66}, "neighbours_ang": "3 Ga at 2.405, 1 Ga at 2.423", "move_off_the_site_ang": 0.05, "bader_charge_e": -0.72, "gap_on_a_mesh_that_misses_the_band_edges_eV": 1.89}}, {"height_ang": 3.57, "segregation_energy_eV": {"r2SCAN": -0.01}, "r2SCAN": {"without_the_guest": {"stacking": "cubic", "neighbours_ang": "3 Ga at 1.948, 1 Ga at 1.953", "bader_charge_e": -1.66}, "neighbours_ang": "4 Ga at 2.408", "move_off_the_site_ang": 0.06, "bader_charge_e": -0.74, "gap_on_a_mesh_that_misses_the_band_edges_eV": 2.0}}, {"height_ang": -4.21, "segregation_energy_eV": {"r2SCAN": -0.092}, "r2SCAN": {"without_the_guest": {"stacking": "hexagonal", "neighbours_ang": "3 Ga at 1.946, 1 Ga at 1.952", "bader_charge_e": -1.66}, "neighbours_ang": "3 Ga at 2.407, 1 Ga at 2.426", "move_off_the_site_ang": 0.05, "bader_charge_e": -0.73, "gap_on_a_mesh_that_misses_the_band_edges_eV": 1.85}}, {"height_ang": -11.99, "segregation_energy_eV": {"r2SCAN": 0.0}, "r2SCAN": {"without_the_guest": {"stacking": "hexagonal", "neighbours_ang": "4 Ga at 1.948", "bader_charge_e": -1.67}, "neighbours_ang": "3 Ga at 2.411, 1 Ga at 2.420", "move_off_the_site_ang": 0.08, "bader_charge_e": -0.75, "gap_on_a_mesh_that_misses_the_band_edges_eV": 1.92}}, {"height_ang": 13.94, "role": "the reference", "stands_at_eV": 0.0, "r2SCAN": {"without_the_guest": {"stacking": "hexagonal", "neighbours_ang": "4 Ga at 1.948", "bader_charge_e": -1.67}, "neighbours_ang": "3 Ga at 2.411, 1 Ga at 2.420", "move_off_the_site_ang": 0.08, "bader_charge_e": -0.75, "gap_on_a_mesh_that_misses_the_band_edges_eV": 1.95}}], "change_in_the_fault's_energy_for_each_percent_of_those_sites_mJ_per_m2": {"about": "It's an estimate for dilute guests spread at random, with no segregation. One part sums the energies on the 4 atomic planes of N nearest the fault, and is uncertain by about 0.4, from the reference alone. The other is from the fault's own stress, as each per cent changes the lattice by +0.39%, taken as alike along all axes.", "r2SCAN": -3.6, "its_parts": {"from_the_sites": -5.8, "from_the_lattice": 2.2}}, "relaxation_volume_at_the_reference_from_the_cell's_pressure_r2SCAN_ang3": 26.6, "clean_fault_r2SCAN": {"energy_mJ_per_m2": 78.7, "expansion_along_the_normal_ang": 0.013, "volume_for_each_site_ang3": 11.38}, "perfect_crystal_r2SCAN": {"space_group": "P6_3mc (186)", "unstrained_cell_to_which_the_indices_refer": {"a_ang": 3.184, "b_ang": 3.184, "c_ang": 5.184, "alpha": 90.0, "beta": 90.0, "gamma": 120.0}, "bulk_modulus_at_fixed_shape_and_sites_GPa": 197, "unstrained_gap_eV": 2.37}, "structures_r2SCAN": {"about": "The atoms are those nearest the guest, in Å from it, with z along the fault's normal.", "cell_ang": [[9.551, -5.514, 0.0], [0.0, 11.029, 0.0], [0.0, 0.0, 28.526]], "at_a_height_of_0.98_ang": ["Bi 0.000 0.000 0.000", "Ga 1.954 1.129 0.827", "Ga -0.001 -2.257 0.827", "Ga -1.955 1.128 0.827", "Ga -0.001 0.000 -2.413", "N 3.318 0.011 0.024", "N 1.650 -2.879 0.024", "N 1.668 2.869 0.024", "N -1.651 -2.879 0.024", "N -3.319 0.010 0.024", "N -1.669 2.869 0.024", "N -1.663 -0.960 -2.715", "N -0.001 1.919 -2.715", "N 1.662 -0.960 -2.715", "N 1.669 0.964 2.750", "N -0.001 -1.927 2.750", "N -1.670 0.964 2.750"], "at_the_reference": ["Bi 0.000 0.000 0.000", "Ga -1.942 1.120 0.889", "Ga 1.941 1.121 0.890", "Ga -0.001 -2.242 0.889", "Ga -0.001 0.000 -2.420", "Ga -0.001 0.000 3.282", "N -1.671 0.964 -2.669", "N -0.001 -1.929 -2.670", "N 1.669 0.964 -2.670", "N 1.674 2.862 0.084", "N 3.315 0.019 0.084", "N 1.640 -2.881 0.084", "N -1.675 2.861 0.084", "N -1.642 -2.882 0.084", "N -3.317 0.019 0.084", "N 1.662 0.960 2.802", "N -1.663 0.959 2.802", "N -0.001 -1.920 2.802"]}, "run_times": ["r²SCAN relaxation of the perfect crystal, in the DFT code (4 atoms): 12 s on 8 vCPUs (AMD EPYC).", "r²SCAN relaxation of a fault, with single points of it and of the perfect crystal, in the DFT code (22 atoms): 70 s on 16 vCPUs (AMD EPYC).", "a search of a guest's sites and forms on the learned potential PET-MAD (264 atoms): 422 s on 16 vCPUs (AMD EPYC).", "r²SCAN runs of the wide cell without a guest, in the DFT code, 2 runs (264 atoms): 42 to 280 s each on 16 vCPUs (AMD EPYC, Intel Xeon).", "r²SCAN relaxation and single point of a guest at one site, in the DFT code, 6 runs (264 atoms): 457 to 1,266 s each on 16 vCPUs (AMD EPYC, Intel Xeon).", "HSE06 single points on r²SCAN's structures, in the DFT code (264 atoms): 6,611 s on 32 vCPUs (Intel Xeon).", "PBEsol search for the perfect crystal's volume, in the DFT code (4 atoms): 4 s on 8 vCPUs (AMD EPYC).", "PBEsol single points on r²SCAN's structures, in the DFT code, 3 runs (264 atoms): 313 to 510 s each on 16 vCPUs (AMD EPYC 9755, Intel Xeon 6975P-C)."]}